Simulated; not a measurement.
{"property": "local vibrational modes of a defect", "host": "wurtzite GaN", "formula": "GaN", "defect": "P on a site of N paired with a vacancy of N", "symbol": "P_N–v_N", "charge": "0", "space_group_of_the_host": "P6_3mc", "series": ["Local modes of P on a site of N paired with another defect, in wurtzite GaN", "Local modes of P_N–v_N in wurtzite GaN, by charge", "Local modes of P_N–v_N(0) across hosts"], "method": "Every value is calculated by DFT, and not measured, in the plane-wave PAW program VASP 6.6.1, and is in the meta-GGA r²SCAN unless it's under another method's name. The cell has 72 sites, on the lattice of r²SCAN in our DFT code, with one mean-value k-point, a cutoff of 500 eV and the PAW files Ga_d_GW, N_GW_new and P_GW. Each run began with a rough one in PBEsol. The form and spin that it starts from were the lowest at this charge in HSE06, in a search of many sites, shapes and spins in our DFT code, on an earlier build, in which this charge is stable for some Fermi levels. That leaves out states whose carrier spreads into the host's bands. Such a search misses a lower form in about 4% of cases. r²SCAN relaxed that start, and moved the light atom (P#1) by ±0.02 Å along three axes. The other force constants began as the perfect supercell's in r²SCAN, with guessed springs for new bonds. Those that a local mode needs were then calculated, by further moves along it, until at least 95% of it lay along calculated moves. That analysis is by our own code. To compare methods, the screened hybrid HSE06 and the GGAs PBEsol and RPBE were each set to relax the defect in that cell, and to move it there along the highest of those modes, up to three (only the highest of a degenerate set), allowing for a small change in their shape. All keep that one lattice. Each method's own would change its values. There is no dispersion term, spin–orbit coupling, temperature or zero-point expansion of the lattice.", "lab_check": "For modes of heavier atoms, r²SCAN passed a check against 45 measured lines in semiconductors, with none in an oxide. It found no mode for one. Its harmonic values of the rest were 2.0% off on average and 9% at worst, and its changes between defects in one host were 8% off, with the right sign in 269 of the 270 that were over 3%. HSE06 was about 2% off, and PBEsol and RPBE 3 to 4% too low. Over both H and heavier atoms, 45 isotope shifts were 4.6% off. Most of the measured lines were read in abstracts, reviews and tables, and no mode in a gap of the host's bands was among them.", "known_error": "In 95 defects in oxides, nitrides and other crystals with wide gaps, a cell of about twice this size changed local modes by 0.5% on average and 2.6% at most, but for one that relaxed otherwise. A 2×2×2 k-mesh changed those of about 120 defects by 0.2% on average and 3% at most. Harder PAW files at 950 eV changed 115 defects' modes by 0.5% on average and 7% at most. Moving every atom changed three defects' by at most 0.2%. A mode near a band's edge can count as local in one cell and not in another, and one can be missed if it's weakly localised, above all in a gap, or if it lies mostly on a displaced neighbour. Under 1,000 cm⁻¹ HSE06's values, which come from its forces, are now and then rough. ", "definitions": "A local mode here lies outside the perfect crystal's phonon bands (over 1% above their top, or in a gap and 2.5% clear of them), and has at least 30% of its kinetic energy on the light atoms and their neighbours. The defect's other atoms may have modes of their own, which are given apart, and only where they were calculated and lie over 2% above the bands. The point group is that of the atoms within about 3 Å of the defect, to 0.05 Å. Modes that it makes degenerate are given as one, at their mean, since the cell's shape and its k-points can split them, and can lower the point group too. Wavenumbers are harmonic unless they're called anharmonic, and are for each element's commonest isotope. Whether a mode shows in infrared absorption or Raman scattering isn't calculated. A light atom's force constants and own wavenumbers are with every other atom held, along its three principal axes, and aren't lines of a spectrum. Its quartiles are those of the wavenumbers among which its kinetic energy along that axis is shared once all atoms move. Inside the host's bands these are rough, since they rest mostly on the perfect crystal's force constants, and are no sharp lines. A small v is a vacancy.", "notes": ["In the search this charge was stable over less than 0.15 eV of Fermi levels in HSE06, so it may not occur in equilibrium."], "structure_in_r²SCAN": {"shape": "One P lies on a 4-fold site of N, with 4 Ga at 2.21 to 2.26 Å. A 4-fold site of N is empty, 3.00 Å from the P. Of the host's other atoms, these have drawn together: Ga–Ga from 3.18 to 2.63 Å.", "point_group": "Cs", "atoms_Å": {"P#1": "0.000 0.000 0.000", "Ga#2": "0.007 -2.009 0.915", "Ga#3": "1.769 1.061 0.839", "Ga#4": "-1.770 1.060 0.842", "Ga#5": "-0.007 -0.053 -2.256"}, "largest_force_left_eV/Å": 0.005}, "electrons_in_r²SCAN": {"net_spin_μB": 1, "moments_in_the_atoms'_spheres_μB": {"Ga#5": 0.11}, "least_gap_within_one_spin_at_the_k_point_eV": 1.57, "energies_of_other_net_spins_above_it_unrelaxed_eV": {"3 μB": 3.04}}, "top_of_the_host's_phonon_bands_in_r²SCAN": "742 cm⁻¹, from the force constants of a perfect cell of 156 sites. Those lack the long-range field of the longest longitudinal optical waves, which may lie higher, or in a gap. Without that field a gap among the optical bands can also close, and a mode in it then isn't listed.", "local_modes": [{"r²SCAN_wavenumber_cm⁻¹": 466, "degeneracy": 1, "lies": "in the gap between the host's phonon bands, from 342 to 538 cm⁻¹", "motion": "It mainly stretches Ga#2–P#1.", "shares_of_its_kinetic_energy": {"P#1": 0.74, "Ga#2": 0.17, "Ga#5": 0.04}, "moves_for_a_longest_of_1": {"P#1": "-0.01 0.79 -0.62", "Ga#2": "0.00 -0.29 0.14", "Ga#4": "0.03 -0.04 0.01", "Ga#5": "0.00 -0.02 0.15"}, "changes_of_bonds_with_those_moves": {"P#1–Ga#2": 1.29, "P#1–Ga#3": -0.17, "P#1–Ga#4": -0.19, "P#1–Ga#5": -0.75}, "direction_of_P#1's_move": "52° from the c axis", "by_method_cm⁻¹": {"r²SCAN": 466, "HSE06": 467, "PBEsol": 453, "RPBE": 460}, "methods'_range_as_%_of_their_mean": 3.1}, {"r²SCAN_wavenumber_cm⁻¹": 450, "degeneracy": 1, "lies": "in the gap between the host's phonon bands, from 342 to 538 cm⁻¹", "motion": "It mainly stretches Ga#3–P#1.", "shares_of_its_kinetic_energy": {"P#1": 0.74, "Ga#3": 0.17, "Ga#5": 0.03}, "moves_for_a_longest_of_1": {"P#1": "-0.81 -0.36 -0.46", "Ga#2": "0.02 0.05 0.00", "Ga#3": "0.26 0.15 0.13", "Ga#4": "0.10 -0.03 -0.01", "Ga#5": "0.02 0.00 0.13"}, "changes_of_bonds_with_those_moves": {"P#1–Ga#2": -0.19, "P#1–Ga#3": 1.31, "P#1–Ga#4": -0.4, "P#1–Ga#5": -0.6}, "direction_of_P#1's_move": "63° from the c axis", "by_method_cm⁻¹": {"r²SCAN": 450, "HSE06": 449, "PBEsol": 437, "RPBE": 445}, "methods'_range_as_%_of_their_mean": 3.0}, {"r²SCAN_wavenumber_cm⁻¹": 449, "degeneracy": 1, "lies": "in the gap between the host's phonon bands, from 342 to 538 cm⁻¹", "shares_of_its_kinetic_energy": {"P#1": 0.75, "Ga#4": 0.16, "Ga#5": 0.06}, "moves_for_a_longest_of_1": {"P#1": "0.58 -0.49 -0.65", "Ga#2": "-0.02 0.07 0.00", "Ga#4": "-0.24 0.15 0.13", "Ga#5": "-0.02 -0.01 0.18"}, "changes_of_bonds_with_those_moves": {"P#1–Ga#2": -0.24, "P#1–Ga#4": 1.25, "P#1–Ga#5": -0.84}, "direction_of_P#1's_move": "49° from the c axis", "by_method_cm⁻¹": {"r²SCAN": 449, "HSE06": 448, "PBEsol": 434, "RPBE": 442}, "methods'_range_as_%_of_their_mean": 3.4}], "light_atoms_in_r²SCAN": [{"atom": "P#1", "neighbours_Å": {"Ga#2": 2.207, "Ga#3": 2.227, "Ga#4": 2.228, "Ga#5": 2.257}, "principal_axes": [{"axis": "0.01 -0.65 0.76", "force_constant_eV/Å²": 21.1, "own_wavenumber_cm⁻¹": 431, "quartiles_cm⁻¹": [470, 470, 470]}, {"axis": "0.81 0.45 0.37", "force_constant_eV/Å²": 19.4, "own_wavenumber_cm⁻¹": 413, "quartiles_cm⁻¹": [450, 450, 450]}, {"axis": "0.58 -0.61 -0.53", "force_constant_eV/Å²": 19.2, "own_wavenumber_cm⁻¹": 411, "quartiles_cm⁻¹": [450, 450, 450]}]}], "bonds_by_method_Å": {"mean from P#1 to Ga#2, Ga#3, Ga#4 and Ga#5": {"r²SCAN": 2.23, "HSE06": 2.234, "PBEsol": 2.233, "RPBE": 2.231}}, "host_crystal": {"primitive_cell_Å": ["3.1839 0.0000 0.0000", "-1.5920 2.7574 0.0000", "0.0000 0.0000 5.1846"], "supercell_matrices": {"72 sites": [[-2, 1, 1], [2, -1, 1], [3, 3, 1]]}}, "run_times": ["r²SCAN relaxation, force constants and local modes, in VASP, in the small cell (71 atoms): 1,996 s on 16 vCPUs (AMD EPYC).", "HSE06 relaxation and displacements, in VASP, in the small cell (71 atoms): 3,604 s on 32 vCPUs (AMD EPYC).", "PBEsol relaxation and displacements, in VASP, in the small cell (71 atoms): 732 s on 16 vCPUs (AMD EPYC).", "RPBE relaxation and displacements, in VASP, in the small cell (71 atoms): 946 s on 16 vCPUs (AMD EPYC).", "r²SCAN single point at another spin, in VASP, in the small cell (71 atoms): 239 s on 16 vCPUs (Intel Xeon)."]}